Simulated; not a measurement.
{"property": "cleavage with guests", "host": "Ru", "host_structure": "hcp", "plane": "(0 0 0 1)", "guest": "Al on Ru sites", "coverage": "15.79 per nm², which is 1 in 1 of the plane's own cells", "series": ["The cleavage of hcp Ru on (0 0 0 1), with guests on Ru sites, 1 in 1 cell", "The cleavage of hcp Ru on (0 0 0 1), with Al on Ru sites"], "definition": "The guests lie in an ordered sheet at the cut. The work of separation is the energy to part the crystal at a cut, per unit area, and so is the sum of the two new faces' energies. The rigid one moves the two sides apart with no atom relaxed, and the traction is its slope with the opening. The relaxed work's change for each guest is the guest's energy on the new face less that in the crystal, which is the segregation energy in Rice and Wang's theory of embrittlement. A negative one weakens the crystal. The number of guests is fixed, as in a fast fracture, and every cell is neutral. The relaxed work takes them from their lowest form in the crystal to their lowest on a face, and the rigid one parts the crystal as it has relaxed around them. The rigid values are those of one cut. The cut one layer further along, or one that leaves the guests on the other half, can be weaker. Other defects of the same atoms in the crystal, such as an interstitial guest beside a vacancy, weren't searched, and may be lower. The z axis is the plane's normal, so a slab's upper face is (0 0 0 1).", "method": "r²SCAN in VASP 6.6.1 (a patched build), on 8 sites that are 17.0 Å thick, in a cell of 2.70 × 2.70 Å at 60°, with about 12.5 Å of vacuum once they're apart. The learned potential PET-MAD ranked the plane's cuts, of which r²SCAN's lowest was taken, and searched the clean faces for a reconstruction in this cell. It then relaxed the guest from the faces' outermost Ru sites, and from each sort of Ru site in the crystal, in 22 relaxations. r²SCAN relaxed the lowest forms, and every value and structure here is DFT's. In the crystal the plane's lattice and the cell's lean were held, and its height relaxed on the coarser mesh, so the traction at no opening isn't quite zero. The guest was given no moment of its own in its relaxations. In the guest's relaxations, the host's own atoms were given moments only on a face whose clean form has some. Proposed forms in which a layer peels off, or a whole dense plane of a clean face slides onto other sites, were left out, since in a metastable crystal they begin another phase. The slab's middle, with 2 of its atoms, was held as in the crystal. The rest was relaxed on 100 k-points, and the energy is on 289 k-points, with Methfessel–Paxton smearing of 0.16 eV and, where its faces differ, a dipole correction. A relaxation had that only if the slab has a gap and its two vacuum levels differ by over 1 eV. The closed cell has the same points in the plane, and its cut was opened by lengthening its third vector, with fewer points along that as it opens, which can move the curve's tail by up to 3% of the work. All values are from plane waves to 600 eV and the PAW datasets Ru_sv_GW and Al. Stresses were corrected for the basis's Pulay stress. Moments, parallel on each face, were tried on any d elements among the atoms that lose bonds. A magnetic state is given if it's over 4 meV lower, so where moments are just setting in, a traction can be too high by a few per cent of the peak. PBEsol, RPBE and r²SCAN+rVV10 repeated the key energies, and the traction at r²SCAN's peak, as single points on its structures, strained to their own lattices, but for r²SCAN+rVV10, which is on r²SCAN's. The other functionals had the starting moments of r²SCAN's magnetic states, and tried no others. Bader's charges are from critic2. Neighbours are listed out to 3.22 Å, or to 1.22 times the nearest one's distance if that is more, and gaps are those on the k-mesh. There is no spin–orbit coupling, zero-point motion or temperature.", "known_errors": "On the cases calculated so far, the main method missed its check against published measurements, most of them taken from abstracts or at second hand: against solutes' measured enthalpies of segregation to elements' surfaces, the sign was right in 63 of 69. The size was off by 85% (0.33 eV) at the median of 30, and typically 1.7 times the measured one, and the order was right in 87% of the pairs whose measurements differ by over 30%. In a few tests, a finer k-mesh, a thicker slab or single points in a second code, our DFT code, moved a guest's change in the relaxed work by about 0.01 eV, or under 1% of its cell's work. A harder search of 9 random cases moved none by over 0.01 eV. Those forms are included, but a face, or a guest on a site, may have a lower one too. The changes in the rigid work and the traction depend far more on the guest's form, and on how it lies to the cut: with N in AlN, two equally low forms give the first as 0.0 and −1.0 eV. ", "change_in_the_relaxed_work_eV_per_guest": {"r2SCAN": -0.22, "PBEsol": -0.32, "RPBE": -0.17, "r2SCAN+rVV10": -0.29}, "agreement_on_that_change": "The methods agree on the sign. They span 0.15 eV, or 60% of their mean size.", "change_in_the_relaxed_work_percent": {"r2SCAN": -9.7, "PBEsol": -13.6, "RPBE": -8.7, "r2SCAN+rVV10": -11.6}, "change_in_the_rigid_work_eV_per_guest": {"r2SCAN": -0.26, "PBEsol": -0.37, "RPBE": -0.21, "r2SCAN+rVV10": -0.35}, "change_in_the_peak_traction_percent": {"r2SCAN": -0.5, "PBEsol": -7.7, "RPBE": -1.7, "r2SCAN+rVV10": -3.1}, "agreement_on_the_traction's_change": "A method is within 1.5 percentage points of zero, so the sign is unsure. The methods span 7.2 percentage points, or 222% of their mean size.", "relaxed_work_of_separation_J_per_m2": {"with_guests": {"r2SCAN": 5.09, "PBEsol": 5.2, "RPBE": 4.36, "r2SCAN+rVV10": 5.68}, "clean": {"r2SCAN": 5.63, "PBEsol": 6.02, "RPBE": 4.78, "r2SCAN+rVV10": 6.42}}, "peak_traction_GPa": {"with_guests": {"r2SCAN": 38.5, "PBEsol": 38.0, "RPBE": 33.5, "r2SCAN+rVV10": 39.8}, "clean": {"r2SCAN": 38.7, "PBEsol": 41.2, "RPBE": 34.1, "r2SCAN+rVV10": 41.1}}, "cut": {"bonds_broken_in_the_cell": "3 Ru–Ru of 2.64 Å", "outermost_atoms": "1 Ru on both faces", "gap_between_its_atomic_planes_ang": 2.13}, "perfect_crystal_r2SCAN": {"space_group": "P6_3/mmc (194)", "conventional_cell_to_which_the_indices_refer": {"a_ang": 2.704, "c_ang": 4.26, "gamma": 120.0}, "atoms": [{"element": "Ru", "neighbours_ang": "6 Ru at 2.641, 6 Ru at 2.704", "bader_charge_e": 0.0}]}, "guest_in_the_crystal_r2SCAN": {"distance_from_the_cut's_middle_ang": 1.05, "neighbours_ang": "6 Ru at 2.612, 6 Al at 2.704", "bader_charge_e": 1.85, "expansion_along_the_normal_on_the_coarser_mesh_ang": -0.16, "that_on_the_finer_mesh_estimated_from_its_remaining_stress_ang": -0.11, "starts_on_the_coarser_mesh": [{"start": "one of the search's", "ended": "as the one given"}], "structure": {"cell_ang": [[2.704, 0.0, 0.0], [1.352, 2.342, 0.0], [0.0, 0.0, 16.882]], "atoms_ang": ["Ru -1.352 -0.781 1.039", "Ru -1.352 0.781 3.145", "Ru -1.352 -0.781 5.256", "Ru -1.352 0.781 7.386", "Ru -1.352 -0.781 9.516", "Ru -1.352 0.781 11.626", "Ru -1.352 -0.781 13.733", "Al -1.352 0.781 15.827"]}}, "guest_on_a_face_r2SCAN": {"face": "upper", "height_over_the_host's_outermost_atom_ang": 2.11, "neighbours_ang": "3 Ru at 2.624, 6 Al at 2.704", "bader_charge_e": 0.94, "work_function_eV": {"upper_face": 4.39, "lower_face": 4.98}, "starts_on_the_coarser_mesh": [{"start": "one of the search's", "ended": "as the one given"}], "structure": {"cell_ang": [[2.704, 0.0, 0.0], [1.352, 2.342, 0.0], [0.0, 0.0, 27.4]], "atoms_ang": ["Ru -1.351 -0.780 6.341", "Ru -1.351 0.781 8.380", "Ru -1.351 -0.780 10.509", "Ru -1.351 0.781 12.641", "Ru -1.351 -0.780 14.771", "Ru -1.351 0.781 16.864", "Ru -1.351 -0.780 18.987", "Al -1.351 0.781 21.096"]}}, "clean_slab_r2SCAN": {"work_function_eV": 5.0, "largest_move_from_the_crystal's_sites_ang": 0.09}, "rigid_opening_with_guests_r2SCAN": {"columns": ["opening_ang", "energy_J_per_m2", "traction_GPa"], "rows": ["0 | 0.0 | 0.58", "0.25 | 0.424 | 29.4", "0.45 | 1.109 | 37.6", "0.56 | 1.528 | 38.5", "0.65 | 1.871 | 37.9", "0.9 | 2.758 | 32.7", "1.4 | 4.021 | 18.1", "2.2 | 4.825 | 4.83", "apart | 5.157 | –"]}, "rigid_opening_clean_r2SCAN": {"columns": ["opening_ang", "energy_J_per_m2", "traction_GPa"], "rows": ["0 | 0.0 | 0.31", "0.25 | 0.505 | 33.1", "0.45 | 1.229 | 38.5", "0.5 | 1.42 | 38.7", "0.65 | 1.99 | 37.7", "0.9 | 2.877 | 33.4", "1.4 | 4.244 | 21.6", "2.2 | 5.339 | 7.54", "apart | 5.824 | –"]}, "run_times": ["r²SCAN relaxation of the crystal, in VASP (2 atoms): 491 s on 16 vCPUs (AMD EPYC).", "a search of cuts and their faces on the learned potential PET-MAD (8 atoms): 147 s on 16 vCPUs (AMD EPYC).", "r²SCAN relaxation of a slab, in VASP, 3 runs (8 atoms): 149 to 353 s each on 16 vCPUs (AMD EPYC, Intel Xeon).", "r²SCAN trial of moments, in VASP (8 atoms): 485 s on 16 vCPUs (AMD EPYC).", "r²SCAN relaxation of a slab, from a shake, in VASP (8 atoms): 817 s on 16 vCPUs (AMD EPYC).", "a search of faces in a wider cell on the learned potential PET-MAD (8 atoms): 88 s on 16 vCPUs (AMD EPYC).", "a search of a guest's sites on the learned potential PET-MAD (8 atoms): 56 s on 16 vCPUs (AMD EPYC).", "r²SCAN single point of the closed cell, in VASP, 3 runs (8 atoms): 177 to 211 s each on 16 vCPUs (AMD EPYC, Intel Xeon).", "r²SCAN single point of a slab, in VASP, 4 runs (8 atoms): 222 to 654 s each on 16 vCPUs (AMD EPYC).", "r²SCAN single point of a partly opened cut, in VASP, 14 runs (8 atoms): 125 to 285 s each on 16 vCPUs (AMD EPYC, Intel Xeon).", "PBEsol relaxation of the crystal, in VASP (2 atoms): 73 s on 16 vCPUs (AMD EPYC).", "PBEsol single point of the closed cell, in VASP, 2 runs (8 atoms): 72 to 90 s each on 16 vCPUs (AMD EPYC).", "PBEsol single point of a slab, in VASP, 4 runs (8 atoms): 94 to 119 s each on 16 vCPUs (AMD EPYC).", "PBEsol single point of a partly opened cut, in VASP, 2 runs (8 atoms): 68 to 119 s each on 16 vCPUs (AMD EPYC, Intel Xeon).", "RPBE relaxation of the crystal, in VASP (2 atoms): 80 s on 16 vCPUs (AMD EPYC).", "RPBE single point of the closed cell, in VASP, 2 runs (8 atoms): 97 to 126 s each on 16 vCPUs (AMD EPYC).", "RPBE single point of a slab, in VASP, 4 runs (8 atoms): 101 to 157 s each on 16 vCPUs (AMD EPYC, Intel Xeon).", "RPBE single point of a partly opened cut, in VASP, 2 runs (8 atoms): 96 to 177 s each on 16 vCPUs (AMD EPYC).", "r²SCAN+rVV10 single point of the closed cell, in VASP, 2 runs (8 atoms): 193 to 453 s each on 16 vCPUs (AMD EPYC).", "r²SCAN+rVV10 single point of a slab, in VASP, 4 runs (8 atoms): 227 to 296 s each on 16 vCPUs (AMD EPYC).", "r²SCAN+rVV10 single point of a partly opened cut, in VASP, 2 runs (8 atoms): 222 to 249 s each on 16 vCPUs (AMD EPYC, Intel Xeon).", "r²SCAN relaxation of the crystal with its guest, in VASP (8 atoms): 175 s on 16 vCPUs (AMD EPYC)."]}